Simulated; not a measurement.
{"series": "Wet etching by OH⁻, with 3 further water molecules: Si(OH)₂–OSiH₃, with OH or O⁻ on the centre", "what_changes": "the number of O⁻ groups on the centre", "about": "These values are gathered from the members' own records, and the series may have further members that aren't given here. A pair of members is compared in the methods that have both. The methods disagree on it if two put it in opposite orders, each by more than any stated margin, and it's otherwise too close to tell if one is within that margin. Signs are counted likewise. A percentage is null where the mean size is within the margin. Agreement between methods doesn't show that they're right.", "quantities": [{"quantity": "the free-energy barrier at 25 °C, in kJ/mol, as the largest rise from the separate reactants, their complex or an intermediate", "methods_and_checks": ["Each cluster is a free molecule, whose name gives the bond that breaks after a dash, or as atoms 1 and 2 of its SMILES, and one step's rate isn't a film's etch rate. The functionals' values are def2-TZVPD single points by PySCF 2.15.1, in SMD water unless another continuum is named, on B3LYP-D4's structures, which a learned potential proposed, and with B3LYP-D4's vibrations. Any CCSD(T) is Psi4 1.11's DLPNO, with MP2's correction to the basis limit and ωB97M-V's solvation. The separate reactants are the cluster alone, and the etchant with its waters, each at 1 mol/L but for water, which is pure. Every method's barrier is along the path whose top is the lowest found by ωB97M-V, though it may start from a minimum beside that path, and every method's highest free energy is on that same path, which needn't be the lowest by the other methods. These calculations missed their check against measurements. ωB97M-V's barriers are 13 kJ/mol (17%) off on average for molecules in water, and order 49 of 53 clearly different pairs rightly, but its differences are about as far off as the measured ones are large. Against films' etch rates it's 27 kJ/mol (30%) off for Si, Ge and their compounds, and 44 (54%) too low for metals' oxides. It orders only 24 of 35 clear pairs of films rightly, and wrongly makes nitride faster than silica in dilute HF, and Ge slower than Si in H₂O₂.", "Water's own path also runs in such a bath, so a barrier above water's doesn't mean that this etchant slows the step."], "members": [{"member": "Si(OH)₃–OSiH₃", "note": "Associative.", "ωB97M-V": 55.4, "PBE0-D3(BJ)": 64.0, "LC-ωPBE-D3(BJ)": 59.8, "ωB97M-V in C-PCM": 52.2}, {"member": "Si(OH)₂(O⁻)–OSiH₃", "note": "Associative. Its record lists a doubt.", "ωB97M-V": 53.5, "PBE0-D3(BJ)": 61.1, "r²SCAN-D4": 55.9, "LC-ωPBE-D3(BJ)": 61.0, "CCSD(T)": 61.3, "ωB97M-V in C-PCM": 53.2}]}, {"quantity": "the path's highest free energy above the separate reactants at 25 °C, in kJ/mol", "methods_and_checks": ["Each cluster is a free molecule, whose name gives the bond that breaks after a dash, or as atoms 1 and 2 of its SMILES, and one step's rate isn't a film's etch rate. The functionals' values are def2-TZVPD single points by PySCF 2.15.1, in SMD water unless another continuum is named, on B3LYP-D4's structures, which a learned potential proposed, and with B3LYP-D4's vibrations. Any CCSD(T) is Psi4 1.11's DLPNO, with MP2's correction to the basis limit and ωB97M-V's solvation. The separate reactants are the cluster alone, and the etchant with its waters, each at 1 mol/L but for water, which is pure. Every method's barrier is along the path whose top is the lowest found by ωB97M-V, though it may start from a minimum beside that path, and every method's highest free energy is on that same path, which needn't be the lowest by the other methods. These calculations missed their check against measurements. ωB97M-V's barriers are 13 kJ/mol (17%) off on average for molecules in water, and order 49 of 53 clearly different pairs rightly, but its differences are about as far off as the measured ones are large. Against films' etch rates it's 27 kJ/mol (30%) off for Si, Ge and their compounds, and 44 (54%) too low for metals' oxides. It orders only 24 of 35 clear pairs of films rightly, and wrongly makes nitride faster than silica in dilute HF, and Ge slower than Si in H₂O₂.", "Water's own path also runs in such a bath, so a barrier above water's doesn't mean that this etchant slows the step."], "members": [{"member": "Si(OH)₃–OSiH₃", "ωB97M-V": 37.4, "PBE0-D3(BJ)": 42.7, "LC-ωPBE-D3(BJ)": 46.1, "CCSD(T)": 41.6, "ωB97M-V in C-PCM": 31.7}, {"member": "Si(OH)₂(O⁻)–OSiH₃", "ωB97M-V": 53.5, "PBE0-D3(BJ)": 58.9, "r²SCAN-D4": 47.8, "LC-ωPBE-D3(BJ)": 61.0, "CCSD(T)": 61.3, "ωB97M-V in C-PCM": 50.1}]}]}